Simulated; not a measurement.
{"formula": "RbSe6", "space_group": "C2/c", "property": "plasma frequency and Fermi velocity", "method": {"name": "r²SCAN+rVV10", "program": "The DFT code and BoltzTraP2 26.3.1", "known_error": "In our tests on 28 metals, its plasma frequencies missed the measured ones by 13% in the median and were mostly too high, most of all in the magnets Fe and FeSn, at 1.7 and 2.6 times the measured."}, "notes": ["BoltzTraP2 interpolated the bands from 1166 irreducible k-points. The sums over the Fermi surface are at 300 K, without spin–orbit coupling. The plasma frequency is Drude's, unscreened. All electrons are taken to have one mean free path λ, which isn't calculated. Correlations that make electrons heavier are left out."], "caution": "Some of these results are doubtful; see the notes after them.", "structure": {"cell": {"a": 10.562, "b": 7.043, "c": 11.193, "beta": 105.19}, "sites": [["Rb", "4e", 0, 0.1768, 0.25], ["Se", "8f", 0.0973, 0.198, 0.5844], ["Se", "8f", 0.1898, 0.5025, 0.6115], ["Se", "8f", 0.2274, 0.4811, 0.8737]], "relaxed_in": "r²SCAN+rVV10", "starting_structure": "a guess, made by putting other elements into another crystal's structure, and relaxing or resizing it with learned potentials"}, "values": {"plasma_frequency_eV": 4.24, "rms_fermi_velocity_1e5_m_per_s": 12.7, "resistivity_times_mean_free_path_1e-16_ohm_m2": 34.7, "lowest_plasma_frequency_eV": 0.13, "highest_plasma_frequency_eV": 7.33, "resistivity_times_mean_free_path_along_best_axis_1e-16_ohm_m2": 11.6, "resistivity_times_mean_free_path_along_worst_axis_1e-16_ohm_m2": null}, "ground_state": {"method": "r²SCAN+rVV10", "program": "dft", "energy_above_hull_meV_per_atom": 20, "magnetic_order": "none"}, "notes_on_the_results": {"notes": ["The plasma frequency is 7.33 eV along c, 0.25 along b and 0.13 normal to the bc plane, with a root mean square of 4.24. On their own k-mesh, these sums have 0.12 states per eV and atom at the Fermi level.", "The resistivity times λ is 11.6 × 10⁻¹⁶ Ω m² along c, 9900 along b and 38000 normal to the bc plane, with a harmonic mean of 34.7. A product of over 999 isn't given as a value, since it is only rough, and the k-mesh's noise can make it far too low.", "A plasma frequency under 0.2 eV may be mostly the k-mesh's noise.", "Its free electrons move almost only along one direction. Such a metal often opens a gap by a Peierls distortion, which needs a larger cell or less symmetry than the relaxation allows."]}, "run_times": {"this_property": ["r²SCAN+rVV10 single point with band energies, 7 runs (14 atoms, 108 k-points): from 12 s (bands at 70 k-points) to 99 s (bands at 1,166 k-points) on 16 vCPUs, summing to 6.8 min.", "BoltzTraP2, band interpolation and Boltzmann transport, 4 runs (14 atoms, 2 bands): from 2 s (168 irreducible k-points) to 5 s (1,166 irreducible k-points) on 4 vCPUs (AMD EPYC), summing to 12 s.", "Together these used 1.8 vCPU-hours."]}}